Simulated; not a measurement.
{"material": "R-3m RbLuSe₂(10-14) on F-43m InP(110)", "family": "junctions of semiconductors and insulators", "design": {"substrate": "InP", "film": "RbLuSe2", "fit": 1}, "method": "One abrupt interface between two stoichiometric slabs in vacuum, at 0 K, with the film strained to the substrate. Indices are on the axes of each space group's standard setting. Each crystal was relaxed beforehand in r²SCAN+rVV10 in VASP. The learned potential PET-MAD ranked its faces and endings, and with D3 chose the arrangement, and but for magnetic metals and some other magnets set the film's thinning and inner displacements and each slab's far face, which DFT holds as they are. r²SCAN+rVV10 in our DFT code (PAW, 480 eV, dipole correction) relaxed up to 6 Å on each side of the interface, and the same atoms of each slab alone, for up to three pairs of endings. The values are those of the pair with the highest work of separation less the cost of its two cuts, which is the potential's less what the bare slabs gain in DFT. Band edges are those of the unstrained bulk crystals in HSE06, plus any spin–orbit shift from r²SCAN in VASP, lined up by the atoms' potentials in each slab's middle, and followed to the interface along any field there.", "check_against_measurements": {"summary": "The valence offsets were compared with published measurements on 103 pairs, whatever face was measured, and the conduction offsets on 40, many of them derived from measured gaps. They were 0.91 and 0.93 eV off (root mean square). Half of the valence offsets were within 0.38 eV, but 19 missed by over 1 eV, and the worst by 3.9 eV. Sorted afterwards, those with a face that is said to be made neutral by a partly filled plane, or with a warning of a field, did no better than predicting no change, and those with a gap of over 6 eV were about 1.2 eV off. The work and the dipole are unchecked. About a fifth of the library was added after this comparison: most of its magnets, ordered alloys and semimetals, every crystal of over 24 atoms, and those with Pr, Nd or a noble gas.", "properties": {"valence offset": {"bar": "missed, with a mean error in a change of 0.92 eV, against a bar of 0.35 and 1.76 for predicting no change", "least_change_taken_as_resolved": "0.95 eV"}, "conduction offset": {"bar": "missed, with a mean error in a change of 0.70 eV, against a bar of 0.35 and 1.42 for predicting no change", "least_change_taken_as_resolved": "0.95 eV"}}}, "known_limit": "Where our DFT code holds a lanthanide's 4f shell in the core, it uses pslibrary's PAW files with an added f projector. That projector was set by agreement with VASP, so a repeat in VASP isn't wholly independent. Our DFT code often warns that a k-mesh, which is shifted off Γ, lacks the crystal's symmetry. For 107 bulk crystals with that warning, the HSE06 gaps were within 0.1 eV of VASP's. Its effect on the slabs is untested.", "warnings": ["The 4f electrons of Lu are held in the core, as for a trivalent atom, by pslibrary's PAW files with an added f projector that was set by agreement with VASP.", "Nothing tests how far the two crystals would react in time, or whether this interface could be grown. Other faces, endings or oxygen contents can give very different values."], "substrate": {"formula": "InP", "space_group": "F-43m", "lattice_lengths_A": [5.886, 5.886, 5.886], "face": "(110)", "cells_in_the_ending": 1, "outer_planes_before_relaxing": "InP, InP at 2.1 Å", "on_the_relaxed_bare_face": "each element's outermost atom lies at a depth of 0.0 Å for P and 0.7 Å for In", "hse06_gap_eV": 1.38, "r2scan_rvv10_gap_without_spin_orbit_coupling_eV": 1.06, "spin_orbit_coupling_included": true, "bare_ionisation_energy_eV": 5.62, "bare_electron_affinity_eV": 4.24}, "film": {"formula": "RbLuSe2", "space_group": "R-3m", "lattice_lengths_A": [4.111, 4.111, 23.668], "face": "(10-14)", "cells_in_the_ending": 1, "outer_planes_before_relaxing": "RbLuSe, Se at 0.5 Å", "on_the_relaxed_bare_face": "each element's outermost atom lies at a depth of 0.0 Å for Rb, 0.1 Å for Se and 0.6 Å for Lu", "note": "The lattice lengths are the unstrained crystal's, and the bare levels the strained film's.", "hse06_gap_eV": 2.65, "r2scan_rvv10_gap_without_spin_orbit_coupling_eV": 2.34, "spin_orbit_coupling_included": true, "bare_ionisation_energy_eV": 4.63, "bare_electron_affinity_eV": 1.97}, "fit": "2 cells of RbLuSe₂(10-14) on 3 of InP(110), with [1-210] along [1-10], in 73.5 Å² and 114 atoms; the film is strained by +1.2% and −4.1% in the plane and +1.0% along its normal", "values": {"valence_offset_eV": -0.09, "conduction_offset_eV": 1.18, "work_of_separation_J_per_m2": 0.64, "shortest_distance_across_A": 2.72, "interface_dipole_eV": -1.08, "alignment": "between types I and II, as the two valence edges are nearly level"}, "standard_errors": {}, "definitions": {"valence_offset_eV": "The film's valence edge less the substrate's.", "conduction_offset_eV": "The film's conduction edge less the substrate's.", "work_of_separation_J_per_m2": "The energy to part the interface into two relaxed slabs, with the film still strained.", "shortest_distance_across_A": "The shortest distance between an atom of the substrate and one of the film.", "interface_dipole_eV": "How far joining raises the film's levels against the substrate's, from where a common vacuum level puts them."}, "search": ["the learned potential PET-MAD, with D3's dispersion, relaxed 32 placings, and has a work of separation of 0.69 J/m² for this one", "InP ends, before relaxing and in one cell of its face, in InP, InP at 2.1 Å", "RbLuSe₂ ends, before relaxing and in one cell of its face, in RbLuSe, Se at 0.5 Å"], "other_endings": [], "bonding": "shortest distance across 2.72 Å (Se–In, the film's atom first); contacts within 1.17 times their covalent radii and 0.7 Å of both atoms' shortest: Se–In 2.7 per nm² at 2.72–2.77 Å, Lu–P 2.7 per nm² at 2.86–2.88 Å, Rb–P 2.7 per nm² at 3.06–3.39 Å, Rb–In 1.4 per nm² at 4.04 Å", "structure": {"cell_A": [[4.162, 0.0, 0.0], [0.0, 17.658, 0.0], [0.0, 0.0, 53.76]], "symbols": "In P In P In P In P In P In P In P In P In P In P In P In P In P In P In P In P In P In P In P In P In P In P In P In P In P In P In P In P In P In P In P In P In P Se Rb Lu Se Se Rb Lu Se Se Rb Lu Se Se Rb Lu Se Se Rb Lu Se Se Rb Lu Se Se Rb Lu Se Se Rb Lu Se Se Rb Lu Se Se Rb Lu Se Se Rb Lu Se Se Rb Lu Se", "substrate_atoms": 66, "positions_from_the_learned_potential_A": [[4.16, 17.24, 7.74], [2.08, 4.23, 7.08], [2.08, 2.93, 9.3], [0.0, 1.47, 9.4], [0.0, 17.64, 11.49], [2.08, 4.38, 11.43], [2.08, 2.94, 13.54], [0.0, 1.47, 13.54], [0.0, 0.0, 15.62], [2.08, 4.41, 15.62], [2.08, 2.94, 17.7], [0.0, 1.47, 17.7], [0.0, 0.0, 19.78], [2.08, 4.41, 19.78], [2.08, 2.94, 21.86], [0.0, 1.47, 21.86], [0.0, 0.1, 24.03], [2.08, 4.33, 24.04], [2.08, 2.98, 26.26], [4.16, 1.41, 26.34], [4.16, 17.03, 28.01], [2.08, 4.63, 28.27], [4.16, 5.47, 7.74], [2.08, 10.12, 7.08], [2.08, 8.82, 9.3], [0.0, 7.35, 9.4], [0.0, 5.87, 11.49], [2.08, 10.27, 11.43], [2.08, 8.83, 13.54], [0.0, 7.36, 13.54], [0.0, 5.89, 15.62], [2.08, 10.3, 15.62], [2.08, 8.83, 17.7], [0.0, 7.36, 17.7], [0.0, 5.89, 19.78], [2.08, 10.3, 19.78], [2.08, 8.83, 21.86], [0.0, 7.36, 21.86], [4.16, 5.84, 23.94], [2.08, 10.3, 23.88], [2.08, 8.89, 25.97], [4.16, 7.46, 25.91], [4.16, 6.06, 27.98], [2.08, 10.28, 28.09], [4.16, 11.35, 7.74], [2.08, 16.01, 7.08], [2.08, 14.7, 9.3], [0.0, 13.24, 9.4], [0.0, 11.75, 11.49], [2.08, 16.15, 11.43], [2.08, 14.72, 13.54], [0.0, 13.24, 13.54], [0.0, 11.77, 15.62], [2.08, 16.19, 15.62], [2.08, 14.72, 17.7], [0.0, 13.24, 17.7], [0.0, 11.77, 19.78], [2.08, 16.19, 19.78], [2.08, 14.72, 21.86], [0.0, 13.24, 21.86], [4.16, 11.7, 23.83], [2.08, 16.28, 23.91], [2.08, 14.64, 25.81], [4.16, 13.23, 25.82], [4.16, 11.58, 27.67], [2.08, 15.65, 28.09], [2.07, 13.25, 46.63], [0.0, 10.62, 46.68], [4.16, 14.96, 46.07], [2.08, 16.9, 46.07], [4.16, 14.97, 43.38], [2.08, 12.41, 43.32], [2.08, 16.89, 43.25], [4.16, 1.08, 43.01], [2.08, 16.69, 40.43], [4.16, 14.17, 40.17], [4.16, 0.93, 40.17], [2.08, 11.65, 39.9], [4.16, 0.79, 37.35], [2.08, 15.93, 37.09], [2.08, 11.52, 37.09], [0.0, 13.41, 36.82], [2.08, 11.32, 34.28], [0.01, 0.03, 33.97], [4.16, 13.21, 33.92], [2.08, 15.08, 33.69], [4.16, 13.06, 31.03], [2.07, 10.22, 31.15], [2.08, 15.0, 30.86], [4.16, 16.95, 30.78], [2.07, 4.42, 46.63], [0.0, 1.79, 46.68], [4.16, 6.13, 46.07], [2.08, 8.07, 46.07], [4.16, 6.14, 43.38], [2.08, 3.58, 43.32], [2.08, 8.06, 43.25], [4.16, 9.91, 43.01], [2.08, 7.86, 40.43], [4.16, 5.34, 40.17], [4.16, 9.76, 40.17], [2.08, 2.82, 39.9], [4.16, 9.62, 37.35], [2.08, 7.1, 37.09], [2.08, 2.69, 37.09], [0.0, 4.58, 36.82], [2.08, 2.49, 34.35], [4.16, 8.72, 34.0], [4.16, 4.32, 34.05], [2.08, 6.23, 33.69], [4.16, 3.87, 31.38], [2.08, 1.76, 30.06], [2.07, 5.66, 30.92], [4.15, 7.5, 30.3]], "relaxed_positions_A": [[4.16, 17.24, 7.74], [2.08, 4.23, 7.08], [2.08, 2.93, 9.3], [0.0, 1.47, 9.4], [0.0, 17.64, 11.49], [2.08, 4.38, 11.43], [2.08, 2.94, 13.54], [0.0, 1.47, 13.54], [0.0, 0.0, 15.62], [2.08, 4.41, 15.62], [2.08, 2.94, 17.7], [0.0, 1.47, 17.7], [0.0, 0.0, 19.78], [2.08, 4.41, 19.78], [2.08, 2.94, 21.86], [0.0, 1.47, 21.86], [-0.0, 0.11, 24.05], [2.08, 4.34, 24.04], [2.08, 2.99, 26.27], [4.16, 1.41, 26.34], [4.16, 17.03, 28.03], [2.08, 4.6, 28.28], [4.16, 5.47, 7.74], [2.08, 10.12, 7.08], [2.08, 8.82, 9.3], [0.0, 7.35, 9.4], [0.0, 5.87, 11.49], [2.08, 10.27, 11.43], [2.08, 8.83, 13.54], [0.0, 7.36, 13.54], [0.0, 5.89, 15.62], [2.08, 10.3, 15.62], [2.08, 8.83, 17.7], [0.0, 7.36, 17.7], [0.0, 5.89, 19.78], [2.08, 10.3, 19.78], [2.08, 8.83, 21.86], [0.0, 7.36, 21.86], [4.16, 5.85, 23.95], [2.08, 10.29, 23.88], [2.08, 8.9, 26.0], [4.16, 7.46, 25.93], [4.16, 6.04, 27.99], [2.08, 10.29, 28.11], [4.16, 11.35, 7.74], [2.08, 16.01, 7.08], [2.08, 14.7, 9.3], [0.0, 13.24, 9.4], [0.0, 11.75, 11.49], [2.08, 16.15, 11.43], [2.08, 14.72, 13.54], [0.0, 13.24, 13.54], [0.0, 11.77, 15.62], [2.08, 16.19, 15.62], [2.08, 14.72, 17.7], [0.0, 13.24, 17.7], [0.0, 11.77, 19.78], [2.08, 16.19, 19.78], [2.08, 14.72, 21.86], [0.0, 13.24, 21.86], [4.16, 11.7, 23.84], [2.08, 16.29, 23.9], [2.08, 14.65, 25.82], [4.16, 13.24, 25.82], [4.16, 11.6, 27.7], [2.08, 15.64, 28.1], [2.07, 13.23, 46.63], [-0.0, 10.59, 46.68], [4.15, 14.94, 46.07], [2.08, 16.88, 46.08], [4.16, 14.94, 43.38], [2.08, 12.38, 43.32], [2.08, 16.87, 43.26], [4.16, 1.06, 43.01], [2.08, 16.66, 40.44], [4.16, 14.14, 40.17], [4.16, 0.9, 40.17], [2.08, 11.63, 39.91], [4.16, 0.76, 37.36], [2.08, 15.9, 37.09], [2.08, 11.49, 37.09], [-0.0, 13.39, 36.83], [2.08, 11.33, 34.28], [-0.0, 0.02, 33.99], [4.16, 13.2, 33.96], [2.08, 15.04, 33.68], [4.16, 13.05, 31.01], [2.08, 10.2, 31.17], [2.08, 14.97, 30.89], [4.16, 16.92, 30.8], [2.07, 4.4, 46.63], [-0.0, 1.76, 46.68], [4.15, 6.11, 46.07], [2.08, 8.05, 46.08], [4.16, 6.11, 43.38], [2.08, 3.55, 43.32], [2.08, 8.04, 43.26], [4.16, 9.88, 43.01], [2.08, 7.83, 40.44], [4.16, 5.31, 40.17], [4.16, 9.73, 40.17], [2.08, 2.8, 39.91], [4.16, 9.59, 37.36], [2.08, 7.07, 37.09], [2.08, 2.66, 37.09], [-0.0, 4.56, 36.83], [2.08, 2.49, 34.35], [4.16, 8.72, 34.03], [4.16, 4.31, 34.07], [2.08, 6.22, 33.69], [4.16, 3.9, 31.4], [2.08, 1.76, 30.12], [2.08, 5.67, 30.96], [4.16, 7.48, 30.29]], "largest_force_eV_per_A": 0.038}, "notes_on_the_results": {"warnings": ["In the slab of RbLuSe₂, the elements' potentials have shifted from the bulk's by amounts that differ by 0.35 eV, and their mean places its edges."]}, "run_times": ["structure search with the learned potential PET-MAD and D3 (114 atoms): 221 s on 16 vCPUs (AMD EPYC).", "r²SCAN+rVV10 potentials and edges of a bulk crystal in our DFT code (2 atoms): 13 s on 16 vCPUs (Intel Xeon).", "HSE06 band edges of a bulk crystal in our DFT code (2 atoms): 19 s on 16 vCPUs (Intel Xeon).", "r²SCAN+rVV10 potentials and edges of a bulk crystal in our DFT code (4 atoms): 6 s on 16 vCPUs (AMD EPYC).", "HSE06 band edges of a bulk crystal in our DFT code (4 atoms): 39 s on 16 vCPUs (AMD EPYC).", "r²SCAN+rVV10 relaxation of a slab in our DFT code, 2 runs (48 to 114 atoms): 168 to 1,687 s each on 16 vCPUs (AMD EPYC).", "r²SCAN+rVV10 single point of a slab in our DFT code, 2 runs (48 to 114 atoms): 111 to 692 s each on 16 vCPUs (AMD EPYC).", "r²SCAN+rVV10 relaxation of a slab in our DFT code (66 atoms): 94 s on 16 vCPUs (AMD EPYC).", "r²SCAN+rVV10 single point of a slab in our DFT code (66 atoms): 37 s on 16 vCPUs (AMD EPYC)."]}